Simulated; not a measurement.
{"material": "C2/c Cu₆Sn₅(100) on F-43m ZnSe(110)", "family": "metals on semiconductors and insulators", "design": {"substrate": "ZnSe", "film": "Cu6Sn5", "fit": 1}, "method": "One abrupt interface between two stoichiometric slabs in vacuum, at 0 K, with the film strained to the substrate. Indices are on the axes of each space group's standard setting. Each crystal was relaxed beforehand in r²SCAN+rVV10 in VASP. The learned potential PET-MAD ranked its faces and endings, and with D3 chose the arrangement, and but for magnetic metals and some other magnets set the film's thinning and inner displacements and each slab's far face, which DFT holds as they are. r²SCAN+rVV10 in our DFT code (PAW, 480 eV, dipole correction) relaxed up to 6 Å on each side of the interface, and the same atoms of each slab alone, for up to three pairs of endings. The values are those of the pair with the highest work of separation less the cost of its two cuts, which is the potential's less what the bare slabs gain in DFT. Band edges are those of the unstrained bulk crystals in HSE06, plus any spin–orbit shift from r²SCAN in VASP, lined up by the atoms' potentials in each slab's middle, and followed to the interface along any field there.", "check_against_measurements": {"summary": "The barriers were compared with published measurements on 249 pairs, whatever face was measured and with a pair's two barriers related by its measured gap, and were 0.45 eV off for electrons and 0.53 for holes (root mean square), with the largest misses on wide gaps. Their differences between two substrates under one metal beat predicting none, though for electrons only narrowly without the gaps of over 5 eV, but those between two metals on one substrate didn't: they were 0.44 eV off against 0.38, though 70% of those measured at 0.2 eV or more had the right sign. The works were compared with those of 62 pairs, mostly from liquid drops on ceramics or glass and then raised by 28% (the median by which the solid metals' calculated surface energies exceed their liquids' measured surface tensions), and were 0.76 J/m² too high on average, most of all on nitrides, SiC and diamond, and their differences were worse than predicting none (1.04 against 0.54 J/m²). The dipole is unchecked. Where two metals' barriers were calculated to differ by 0.65 eV or more, the measured difference was typically a third of that, so a ranking of metals is the calculation's, and may not hold in real contacts. The 25 electron barriers that were calculated at 0.6 eV or less, with 1.5 eV or more for holes, were 0.5 eV too low on average. About a fifth of the library was added after this comparison: most of its magnets, ordered alloys and semimetals, every crystal of over 24 atoms, and those with Pr, Nd or a noble gas. Eleven electron barriers with those metals, seven of them Cr's, were then 0.77 eV off, or 0.43 without Cr on BN, which was 2.2 eV too low. Three more were stopped unfinished.", "properties": {"electron barrier": {"bar": "missed, with an error in a change of substrate of 0.63 eV, against a bar of 0.40 and 1.31 for predicting no change", "least_change_taken_as_resolved": "0.65 eV"}, "hole barrier": {"bar": "missed, with an error in a change of substrate of 0.80 eV, against a bar of 0.40 and 1.71 for predicting no change", "least_change_taken_as_resolved": "0.8 eV"}}, "failed": {"a barrier's change between two metals on one substrate": "an error of 0.44 eV, against a bar of 0.40 and 0.38 for predicting no change", "work of separation": "an error in a change of 1.04 J/m², against a bar of 0.45 and 0.54 for predicting no change"}}, "known_limit": "Against measurements of liquid metals on crystals with a gap, this method's works of separation did worse than predicting no change. They are those of ideal, clean faces, and can be many times the measured ones, above all on diamond, SiC and nitrides. Our DFT code often warns that a k-mesh, which is shifted off Γ, lacks the crystal's symmetry. For 107 bulk crystals with that warning, the HSE06 gaps were within 0.1 eV of VASP's. Its effect on the slabs is untested.", "warnings": ["Nothing tests how far the two crystals would react in time, or whether this interface could be grown. Other faces, endings or oxygen contents can give very different values."], "substrate": {"formula": "ZnSe", "space_group": "F-43m", "lattice_lengths_A": [5.645, 5.645, 5.645], "face": "(110)", "cells_in_the_ending": 1, "outer_planes_before_relaxing": "ZnSe, ZnSe at 2.0 Å", "on_the_relaxed_bare_face": "each element's outermost atom lies at a depth of 0.0 Å for Se and 0.6 Å for Zn", "hse06_gap_eV": 2.34, "r2scan_rvv10_gap_without_spin_orbit_coupling_eV": 1.87, "spin_orbit_coupling_included": true, "bare_ionisation_energy_eV": 6.18, "bare_electron_affinity_eV": 3.84}, "film": {"formula": "Cu6Sn5", "space_group": "C2/c", "lattice_lengths_A": [10.944, 7.237, 9.824], "face": "(100)", "cells_in_the_ending": 1, "outer_planes_before_relaxing": "Cu₂Sn₂, Cu₂Sn₂ at 1.1 Å, Cu₂Sn₂ at 2.2 Å", "on_the_relaxed_bare_face": "each element's outermost atom lies at a depth of 0.0 Å for Sn and 0.4 Å for Cu", "note": "The lattice lengths are the unstrained crystal's, and the bare levels the strained film's.", "bare_work_function_eV": 4.43}, "fit": "1 cell of Cu₆Sn₅(100) on 3 of ZnSe(110), with [010] along [1-1-2], in 67.6 Å² and 126 atoms; the film is strained by −0.5% and −4.5% in the plane and +2.5% along its normal", "values": {"electron_barrier_eV": 0.81, "hole_barrier_eV": 1.53, "work_of_separation_J_per_m2": 0.65, "shortest_distance_across_A": 2.41, "interface_dipole_eV": -0.21}, "standard_errors": {"work_of_separation_J_per_m2": 0.03, "electron_barrier_eV": 0.11, "hole_barrier_eV": 0.11, "interface_dipole_eV": 0.05, "shortest_distance_across_A": 0.01}, "definitions": {"electron_barrier_eV": "The substrate's conduction edge less the Fermi level.", "hole_barrier_eV": "The Fermi level less the substrate's valence edge.", "work_of_separation_J_per_m2": "The energy to part the interface into two relaxed slabs, with the film still strained.", "shortest_distance_across_A": "The shortest distance between an atom of the substrate and one of the film.", "interface_dipole_eV": "How far joining raises the film's levels against the substrate's, from where a common vacuum level puts them.", "standard_errors": "Rough allowances for tied endings, a field in a slab, charge in r²SCAN's bands or a semimetal's gap on the k-mesh. They aren't statistical, and leave out the method's own error."}, "search": ["the learned potential PET-MAD, with D3's dispersion, relaxed 48 placings of 3 pairs of endings, and has a work of separation of 0.77 J/m² for this one", "ZnSe ends, before relaxing and in one cell of its face, in ZnSe, ZnSe at 2.0 Å", "Cu₆Sn₅ ends, before relaxing and in one cell of its face, in Cu₂Sn₂, Cu₂Sn₂ at 1.1 Å, Cu₂Sn₂ at 2.2 Å"], "other_endings": ["in the same DFT with Cu₆Sn₅ ending in Cu₂Sn₂, Cu₂Sn₂ at 1.2 Å, Cu₄Sn₂ at 2.3 Å, which ranks 0.02 J/m² behind: electron barrier 1.02 eV, hole barrier 1.32 eV, dipole −0.31 eV and work of separation 0.62 J/m², with a bare work function of 4.55 eV for Cu₆Sn₅ and Cu–Zn nearest across (its joined cell's furthest atom, of Sn, moved 0.50 Å)", "in the same DFT with Cu₆Sn₅ ending in Cu₂Sn₂, Cu₄Sn₂ at 1.2 Å, Cu₂Sn₂ at 2.3 Å, which ranks 0.05 J/m² behind: electron barrier 0.89 eV, hole barrier 1.45 eV, dipole −0.27 eV and work of separation 0.60 J/m², with a bare work function of 4.46 eV for Cu₆Sn₅ and Cu–Se nearest across (its joined cell's furthest atom, of Sn, moved 0.67 Å)", "another pair of endings ties with the first, in this ranking or in the potential's alone, so its values could have come first"], "bonding": "shortest distance across 2.41 Å (Cu–Se, the film's atom first); contacts within 1.17 times their covalent radii and 0.7 Å of both atoms' shortest: Cu–Se 4.4 per nm² at 2.41–2.75 Å, Cu–Zn 3.0 per nm² at 2.52–2.97 Å, Sn–Zn 4.4 per nm² at 2.72–2.77 Å, Sn–Se 1.5 per nm² at 2.76 Å", "structure": {"cell_A": [[3.991, 5.645, 0.0], [-7.983, 5.645, 0.0], [0.0, 0.0, 50.4]], "symbols": "Zn Se Zn Se Zn Se Zn Se Zn Se Zn Se Zn Se Zn Se Zn Se Zn Se Zn Se Zn Se Zn Se Zn Se Zn Se Zn Se Zn Se Zn Se Zn Se Zn Se Zn Se Zn Se Zn Se Zn Se Zn Se Zn Se Zn Se Zn Se Zn Se Zn Se Sn Sn Cu Cu Cu Cu Cu Cu Sn Sn Cu Cu Sn Sn Cu Cu Sn Sn Sn Sn Cu Cu Sn Sn Cu Cu Cu Cu Cu Cu Sn Sn Cu Cu Sn Sn Cu Cu Sn Sn Sn Sn Cu Cu Sn Sn Cu Cu Cu Cu Cu Cu Sn Sn Cu Cu Sn Sn Cu Cu Sn Sn Sn Sn Cu Cu", "substrate_atoms": 60, "positions_from_the_learned_potential_A": [[-2.0, 8.88, 8.11], [-3.99, 4.36, 7.48], [-3.99, 5.63, 9.55], [-2.0, 7.05, 9.65], [-1.99, 8.48, 11.65], [-3.99, 9.9, 11.6], [-3.99, 5.64, 13.62], [-2.0, 7.06, 13.62], [-2.0, 8.47, 15.61], [-3.99, 9.88, 15.61], [-3.99, 5.64, 17.61], [-2.0, 7.06, 17.61], [-2.0, 8.47, 19.6], [-3.99, 9.88, 19.6], [-4.0, 5.65, 21.59], [-1.99, 7.05, 21.59], [-1.95, 8.43, 23.59], [-3.97, 9.81, 23.52], [-4.05, 5.79, 25.6], [-1.92, 7.06, 25.61], [1.99, 3.24, 8.11], [-3.99, 10.0, 7.48], [-3.99, 11.28, 9.55], [-5.99, 7.05, 9.65], [2.0, 2.83, 11.65], [0.0, 4.25, 11.6], [0.0, 0.0, 13.62], [-5.99, 7.06, 13.62], [2.0, 2.82, 15.61], [0.0, 4.23, 15.61], [0.0, 0.0, 17.61], [-5.99, 7.06, 17.61], [2.0, 2.82, 19.6], [0.0, 4.23, 19.6], [-7.97, 5.64, 21.57], [-5.99, 7.06, 21.61], [1.97, 2.8, 23.62], [0.01, 4.24, 23.62], [-7.88, 5.57, 25.46], [-6.08, 7.16, 25.68], [-2.0, 3.24, 8.11], [-0.0, 4.36, 7.48], [0.0, 5.63, 9.55], [2.0, 7.05, 9.65], [-1.99, 2.83, 11.65], [-3.99, 4.25, 11.6], [0.0, 5.64, 13.62], [-2.0, 1.41, 13.62], [-2.0, 2.82, 15.61], [-3.99, 4.23, 15.61], [0.0, 5.64, 17.61], [2.0, 7.06, 17.61], [-2.0, 2.82, 19.6], [-3.99, 4.23, 19.6], [-0.0, 5.64, 21.59], [1.99, 7.04, 21.58], [-2.0, 2.94, 23.44], [-4.0, 4.29, 23.66], [-0.05, 5.45, 25.75], [1.95, 6.96, 25.31], [0.73, 6.1, 42.92], [-6.22, 4.74, 42.92], [-0.95, 8.16, 42.61], [3.26, 5.64, 42.61], [-4.35, 6.36, 41.6], [-0.17, 3.8, 41.6], [-6.84, 6.9, 41.57], [-1.51, 5.97, 41.57], [-5.47, 8.97, 41.84], [-3.01, 3.99, 41.84], [-3.69, 10.47, 40.44], [0.17, 7.46, 40.44], [-1.26, 1.55, 40.55], [-2.59, 8.14, 40.54], [-3.1, 5.64, 39.53], [0.92, 2.86, 39.53], [-5.7, 6.19, 39.26], [-0.46, 5.13, 39.26], [-4.14, 3.45, 38.48], [2.64, 4.57, 38.48], [-2.71, 9.62, 38.24], [1.29, 6.82, 38.24], [-0.6, 2.57, 37.33], [-3.34, 7.17, 37.33], [-2.2, 4.82, 37.27], [-5.98, 7.93, 37.27], [-1.58, 8.84, 36.13], [2.41, 6.01, 36.13], [-4.23, 9.32, 36.12], [-2.92, 2.7, 36.13], [-6.77, 5.74, 36.12], [-0.39, 6.29, 36.13], [-4.96, 7.21, 34.98], [-1.18, 4.1, 34.98], [1.42, 3.81, 34.93], [-3.82, 4.86, 34.92], [-0.47, 8.02, 34.0], [3.55, 5.24, 33.99], [-3.03, 8.59, 33.78], [-1.84, 1.82, 33.77], [-1.47, 5.79, 32.93], [-6.65, 6.92, 32.93], [-4.03, 6.36, 32.71], [-0.07, 3.5, 32.71], [2.09, 4.91, 31.79], [-4.68, 3.88, 31.81], [0.44, 7.15, 31.78], [-3.31, 10.29, 31.75], [-2.97, 5.54, 30.6], [1.05, 2.74, 30.48], [-5.55, 6.07, 30.59], [-0.24, 5.0, 30.62], [-4.15, 8.15, 30.51], [-1.74, 2.98, 30.68], [-2.23, 9.57, 29.52], [1.49, 6.42, 29.55], [0.12, 0.5, 29.4], [-1.14, 7.18, 29.5], [-1.8, 4.77, 28.57], [-5.82, 7.67, 28.3], [-4.37, 5.36, 28.24], [0.65, 4.16, 28.13], [-2.78, 2.63, 27.62], [-3.95, 9.34, 27.47], [-1.39, 8.68, 27.32], [2.5, 5.82, 27.39]], "relaxed_positions_A": [[-2.0, 8.88, 8.11], [-3.99, 4.36, 7.48], [-3.99, 5.63, 9.55], [-2.0, 7.05, 9.65], [-1.99, 8.48, 11.65], [-3.99, 9.9, 11.6], [-3.99, 5.64, 13.62], [-2.0, 7.06, 13.62], [-2.0, 8.47, 15.61], [-3.99, 9.88, 15.61], [-3.99, 5.64, 17.61], [-2.0, 7.06, 17.61], [-2.0, 8.47, 19.6], [-3.99, 9.88, 19.6], [-3.99, 5.65, 21.6], [-1.98, 7.05, 21.59], [-1.93, 8.41, 23.62], [-3.96, 9.8, 23.52], [-4.04, 5.81, 25.59], [-1.88, 7.04, 25.64], [1.99, 3.24, 8.11], [-3.99, 10.0, 7.48], [-3.99, 11.28, 9.55], [-5.99, 7.05, 9.65], [2.0, 2.83, 11.65], [0.0, 4.25, 11.6], [0.0, 0.0, 13.62], [-5.99, 7.06, 13.62], [2.0, 2.82, 15.61], [0.0, 4.23, 15.61], [0.0, 0.0, 17.61], [-5.99, 7.06, 17.61], [2.0, 2.82, 19.6], [0.0, 4.23, 19.6], [-7.96, 5.64, 21.59], [-5.99, 7.06, 21.59], [1.98, 2.79, 23.61], [0.02, 4.25, 23.59], [-7.89, 5.55, 25.5], [-6.08, 7.15, 25.66], [-2.0, 3.24, 8.11], [-0.0, 4.36, 7.48], [0.0, 5.63, 9.55], [2.0, 7.05, 9.65], [-1.99, 2.83, 11.65], [-3.99, 4.25, 11.6], [0.0, 5.64, 13.62], [-2.0, 1.41, 13.62], [-2.0, 2.82, 15.61], [-3.99, 4.23, 15.61], [0.0, 5.64, 17.61], [2.0, 7.06, 17.61], [-2.0, 2.82, 19.6], [-3.99, 4.23, 19.6], [0.01, 5.65, 21.59], [2.01, 7.05, 21.57], [-1.99, 2.96, 23.43], [-4.0, 4.3, 23.65], [0.03, 5.45, 25.73], [1.99, 6.99, 25.29], [0.75, 6.08, 42.98], [-6.2, 4.72, 42.99], [-0.94, 8.13, 42.67], [3.27, 5.61, 42.68], [-4.34, 6.34, 41.66], [-0.16, 3.78, 41.66], [-6.82, 6.87, 41.64], [-1.5, 5.94, 41.63], [-5.46, 8.95, 41.9], [-3.0, 3.97, 41.91], [-3.68, 10.45, 40.51], [0.18, 7.43, 40.51], [-1.25, 1.52, 40.61], [-2.58, 8.11, 40.6], [-3.08, 5.62, 39.59], [0.93, 2.83, 39.59], [-5.68, 6.17, 39.33], [-0.45, 5.1, 39.33], [-4.12, 3.43, 38.54], [2.66, 4.54, 38.54], [-2.7, 9.59, 38.3], [1.31, 6.79, 38.3], [-0.58, 2.55, 37.39], [-3.32, 7.15, 37.39], [-2.19, 4.8, 37.33], [-5.97, 7.9, 37.34], [-1.57, 8.81, 36.19], [2.42, 5.99, 36.19], [-4.22, 9.3, 36.19], [-2.91, 2.68, 36.19], [-6.76, 5.71, 36.19], [-0.38, 6.26, 36.19], [-4.95, 7.18, 35.04], [-1.16, 4.07, 35.04], [1.43, 3.78, 34.99], [-3.8, 4.83, 34.99], [-0.46, 7.99, 34.06], [3.56, 5.21, 34.06], [-3.02, 8.57, 33.84], [-1.83, 1.79, 33.84], [-1.45, 5.76, 32.99], [-6.63, 6.89, 32.99], [-4.01, 6.34, 32.77], [-0.05, 3.47, 32.78], [2.09, 4.9, 31.83], [-4.69, 3.87, 31.87], [0.43, 7.14, 31.84], [-3.31, 10.27, 31.83], [-3.0, 5.54, 30.67], [1.04, 2.74, 30.55], [-5.59, 6.07, 30.63], [-0.23, 4.99, 30.67], [-4.13, 8.12, 30.59], [-1.76, 2.97, 30.76], [-2.25, 9.56, 29.57], [1.46, 6.42, 29.59], [0.09, 0.49, 29.42], [-1.17, 7.17, 29.53], [-1.83, 4.75, 28.69], [-5.85, 7.66, 28.35], [-4.39, 5.35, 28.25], [0.59, 4.13, 28.1], [-2.76, 2.63, 27.61], [-3.96, 9.31, 27.49], [-1.4, 8.67, 27.34], [2.46, 5.81, 27.41]], "largest_force_eV_per_A": 0.024}, "run_times": ["structure search with the learned potential PET-MAD and D3 (126 atoms): 395 s on 16 vCPUs (AMD EPYC).", "r²SCAN+rVV10 potentials and edges of a bulk crystal in our DFT code (2 atoms): 5 s on 16 vCPUs (Intel Xeon).", "HSE06 band edges of a bulk crystal in our DFT code (2 atoms): 6 s on 16 vCPUs (AMD EPYC).", "r²SCAN+rVV10 relaxation of a slab in our DFT code, 7 runs (60 to 126 atoms): 47 to 772 s each on 16 vCPUs (Intel Xeon).", "r²SCAN+rVV10 single point of a slab in our DFT code, 3 runs (126 atoms): 444 to 612 s each on 60 vCPUs (Intel Xeon).", "r²SCAN+rVV10 single point of a slab in our DFT code, 4 runs (60 to 66 atoms): 157 to 190 s each on 16 vCPUs (Intel Xeon)."]}